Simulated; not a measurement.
{"series": "Adsorption of the β-diketones on hydroxylated α-Al₂O₃(0001), with 15.3 bridging OH per nm²", "what_changes": "the end groups", "about": "These values are gathered from the members' own records, and the series may have further members that aren't given here. A pair of members is compared in the methods that have both. The methods disagree on it if two put it in opposite orders, each by more than any stated margin, and it's otherwise too close to tell if one is within that margin. Signs are counted likewise. A percentage is null where the mean size is within the margin. Agreement between methods doesn't show that they're right.", "quantities": [{"quantity": "adsorption energy, in eV", "methods_and_checks": ["Plane-wave PAW DFT, with one adsorbate in a periodic slab's cell. A learned potential proposed the poses, r²SCAN+rVV10 relaxed the best, and the other functionals took its lowest structure, which they relaxed again on metals and left as it was elsewhere, so another form may be lower in them. Each value is for the lowest structure found in which the adsorbate stays whole, counted from the clean slab and the free adsorbate, and is negative for binding. A member that reacted in every start, or in effect in its lowest structure, is missing. Reactions weren't searched for and no barrier was calculated, so a member with no remark on a lower product may be only metastable too. Members can also differ in their cell, as each one's coverage shows, and unlike surfaces in their slab's thickness and in how fully they're ended."], "members": [{"member": "Hacac", "note": "0.7 per nm²; hydrogen-bonded; its class is unchecked against measurements", "r²SCAN+rVV10": -0.84, "rev-vdW-DF2": -0.74, "RPBE-D3": -0.82, "HSE06-D3": -0.87, "ωB97M-V": -0.88}, {"member": "Hhfac", "note": "0.7 per nm²; hydrogen-bonded; the search also met a lower product of a reaction, at -1.24 eV in r²SCAN+rVV10; its class is unchecked against measurements", "r²SCAN+rVV10": -0.87, "rev-vdW-DF2": -0.69, "RPBE-D3": -0.68, "HSE06-D3": -0.75, "ωB97M-V": -0.89}, {"member": "Hthd", "note": "0.7 per nm²; hydrogen-bonded; its class is unchecked against measurements", "r²SCAN+rVV10": -1.01, "rev-vdW-DF2": -0.88, "RPBE-D3": -1.0, "HSE06-D3": -1.07, "ωB97M-V": -1.11}], "agreement": {"margin": 0.05, "all methods": {"on_each_member's_sign": {"agree": 3, "disagree": 0}, "on_each_pair's_order": {"agree": 2, "disagree": 0, "too_close_to_tell": 1}}, "rev-vdW-DF2 against r²SCAN+rVV10": {"on_each_member's_sign": {"agree": 3, "disagree": 0}, "on_each_pair's_order": {"agree": 2, "disagree": 0, "too_close_to_tell": 1}, "mean_difference": 0.137, "mean_absolute_difference_as_percent_of_the_mean_size": 15.1, "mean_absolute_difference_in_changes_between_members_as_percent_of_their_mean_size": 47.1}, "RPBE-D3 against r²SCAN+rVV10": {"on_each_member's_sign": {"agree": 3, "disagree": 0}, "on_each_pair's_order": {"agree": 2, "disagree": 0, "too_close_to_tell": 1}, "mean_difference": 0.0733, "mean_absolute_difference_as_percent_of_the_mean_size": 8.1, "mean_absolute_difference_in_changes_between_members_as_percent_of_their_mean_size": 105.9}, "HSE06-D3 against r²SCAN+rVV10": {"on_each_member's_sign": {"agree": 3, "disagree": 0}, "on_each_pair's_order": {"agree": 2, "disagree": 0, "too_close_to_tell": 1}, "mean_difference": 0.01, "mean_absolute_difference_as_percent_of_the_mean_size": 7.7, "mean_absolute_difference_in_changes_between_members_as_percent_of_their_mean_size": 105.9}, "ωB97M-V against r²SCAN+rVV10": {"on_each_member's_sign": {"agree": 3, "disagree": 0}, "on_each_pair's_order": {"agree": 2, "disagree": 0, "too_close_to_tell": 1}, "mean_difference": -0.0533, "mean_absolute_difference_as_percent_of_the_mean_size": 5.9, "mean_absolute_difference_in_changes_between_members_as_percent_of_their_mean_size": 47.1}}}]}